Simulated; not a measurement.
{"subject": "Segregation of O to the Σ5 (001) twist boundary of Ir (fcc)", "series": ["Guests at the Σ5 (001) twist boundary of Ir (fcc), in which the guest changes", "O at the grain boundaries of Ir (fcc), in which the boundary changes", "O at the Σ5 (001) twist boundary of fcc metals, in which the host changes"], "method": "Plane-wave PAW r²SCAN in our DFT code, at a cutoff of 570 eV, with no spin–orbit coupling, zero-point energy or entropy. The periodic cell has 140 sites and one guest for every 0.74 nm² of the boundary, 8.6 Å from its images. Its size is fixed, and its second boundary, whose atoms are held, is 13.7 Å away. The learned potential PET-MAD proposed forms at the boundary from 88 starts. r²SCAN relaxed 9 of those forms, mostly the likeliest to be lowest. The perfect crystal, in a cell of 108 sites, was searched likewise. The starts had the guest both on sites and in holes, and an atom that it replaces goes to the perfect crystal. The boundary has more symmetry than the whole cell, so some of the forms that were relaxed may be near copies. Only the lowest of any that match is listed. A guest beside a vacancy wasn't tried, and a large one may lie lower there. Relaxations ran to 0.015 eV/Å, looser than the program's default, on 5 k-points with a Gaussian smearing of 0.25 eV. Each energy is a single point on 28 k-points, at a smearing of 0.15 eV, with a search for lower electronic states, extrapolated to no smearing. In those the program solves a few k-points and interpolates to the rest, which isn't its default, and the search's trials take a coarser mesh. The other cells' meshes are about as dense. The other methods are such single points on r²SCAN's lowest structures, scaled to their own volume of Ir: PBEsol (510 eV, lengths × 0.9959) and RPBE (510 eV, lengths × 1.011). Neighbours are an element's atoms up to 1.25 times as far as its nearest. A segregation energy is a form's energy less that of the guest's lowest form in the perfect crystal, so a negative one means that the boundary binds it. Whether the guest would dissolve or precipitate isn't tested.", "known_errors": "In our tests on 14 cases in metals, twice the area moved the lowest segregation energy by 0.04 eV on average (6% of the mean size, and at most 0.20 eV), and the change in the work of separation by 0.05 eV on average (5% of the mean size, and at most 0.39 eV). Harder searches on other potentials found a form over 0.05 eV lower, in the bulk or at the boundary, in none of 40 random cases, and on the faces in 1 of 40.", "lab_check": "This sort missed its lab check, of segregation energies in metals. Differences between guests' enthalpies in one metal were off by 0.43 eV, or 139% of their measured size. The median of three of our higher-energy boundaries stood for a polycrystal. Ours is the lowest site's energy at 0 K, while a measurement is made hot, and averages over many sites.", "clean_boundary": {"method": "r²SCAN", "crystal": "fcc", "sigma": 5, "disorientation_deg": 36.87, "energy_J_m2": 1.34, "excess_volume_A": 0.26, "work_of_separation_J_m2": 4.97, "roomiest_hole_radius_A": 2.02, "roomiest_hole_radius_in_the_bulk_A": 1.92, "repeat_in_coincidence_cells": 1, "found_by": "A search of 1,067 trials on interatomic potentials, ranked by the learned PET-MAD, varied the grains' slide, the boundary's number of atoms and its repeat, at the crystal's composition. r²SCAN relaxed the lowest candidates, and this is the lowest of those that ended soundly, or the simplest that ties with it."}, "in_the_perfect_crystal": [{"form": "in place of Ir", "r²SCAN": {"site_without_the_guest": {"neighbours": "12 Ir at a mean 2.72 Å", "Voronoi_volume_A3": 14.2}, "guest_off_that_site_A": 1.2, "guest_to_neighbours_A": {"Ir": [1.98, 1.98, 1.98]}, "guest_Voronoi_volume_A3": 13.6, "largest_move_of_the_host_A": 0.14, "guest_Bader_charge_e": -0.85}}, {"form": "interstitial", "r²SCAN": {"nearest_site_of_the_clean_cell_A": 1.66, "guest_to_neighbours_A": {"Ir": [1.94, 1.94, 1.94, 1.94]}, "guest_Voronoi_volume_A3": 10.7, "largest_move_of_the_host_A": 0.28, "guest_Bader_charge_e": -0.95, "above_the_lowest_eV": 0.3}}], "at_the_boundary": [{"form": "in place of Ir, 0.3 Å from the plane", "r²SCAN": {"site_without_the_guest": {"neighbours": "10 Ir at a mean 2.68 Å", "Voronoi_volume_A3": 15.0}, "guest_off_that_site_A": 1.11, "guest_to_neighbours_A": {"Ir": [1.99, 1.99, 2.14]}, "guest_Voronoi_volume_A3": 14.6, "largest_move_of_the_host_A": 0.2, "guest_Bader_charge_e": -0.87, "segregation_energy_eV": -1.39}}, {"form": "in place of Ir, 0.2 Å from the plane (the roomiest site)", "r²SCAN": {"site_without_the_guest": {"neighbours": "12 Ir at a mean 2.80 Å", "Voronoi_volume_A3": 15.9}, "guest_off_that_site_A": 1.22, "guest_to_neighbours_A": {"Ir": [1.95, 2.05, 2.07]}, "guest_Voronoi_volume_A3": 15.1, "largest_move_of_the_host_A": 0.23, "guest_Bader_charge_e": -0.86, "segregation_energy_eV": -0.63}}, {"form": "in place of Ir, 2.3 Å from the plane (the tightest site)", "r²SCAN": {"site_without_the_guest": {"neighbours": "12 Ir at a mean 2.70 Å", "Voronoi_volume_A3": 13.9}, "guest_off_that_site_A": 1.31, "guest_to_neighbours_A": {"Ir": [1.96, 1.96, 1.97]}, "guest_Voronoi_volume_A3": 13.5, "largest_move_of_the_host_A": 0.37, "guest_Bader_charge_e": -0.86, "segregation_energy_eV": -0.13}}], "lowest_form": {"segregation_energy_eV": {"r²SCAN": -1.39, "PBEsol": -1.49, "RPBE": -1.33}, "agreement": "The methods agree on the sign. In r²SCAN, PBEsol and RPBE the boundary binds the guest. They span 0.16 eV, or 11% of the largest.", "second_code": "On the same structures and the relaxations' k-points, VASP's r²SCAN differs from our DFT code's by +0.002 eV, or 0.1% of the value."}, "cohesion": {"method": "The cell is parted at the weakest cut that was found for the clean boundary (others may be as weak) by 13 Å of vacuum, with a dipole correction, and relaxed. The change in the work of separation is the guest's energy on the faces less that in its lowest form at the boundary (Rice and Wang's measure), so a positive one strengthens it and a negative one embrittles it. This is ideal brittle parting, with no plasticity, and it matters only as far as the guest gathers there. r²SCAN relaxed 4 of the potential's forms on the faces.", "lab_check": "This sort passed its lab check, of the sign of a guest's effect on cohesion in metals. Most of those measurements are loose, and the size of the change is unchecked.", "with_the_guest_in_its_lowest_form_on_or_just_under_either_face": {"form": "added, 1.4 Å beyond the outermost plane of a face", "r²SCAN": {"guest_to_neighbours_A": {"Ir": [1.91, 1.91]}, "largest_move_of_the_host_A": 0.16, "guest_Bader_charge_e": -0.78, "change_in_work_function_eV": 0.12, "segregation_energy_eV": -3.9}, "change_in_work_of_separation_eV_per_guest": {"r²SCAN": -2.51, "PBEsol": -2.7, "RPBE": -2.57}, "at_this_coverage": {"r²SCAN": {"J_m2": -0.54, "percent_of_the_clean_work": -10.9}}, "agreement": "The methods agree on the sign. In r²SCAN, PBEsol and RPBE it lowers the work of separation of the boundary. They span 0.19 eV, or 7% of the largest."}, "with_the_guest_left_where_that_cut_finds_it": {"form": "1.0 Å beyond the outermost plane of a face, with one Ir site left empty 2.4 Å away", "r²SCAN": {"site_without_the_guest": {"neighbours": "8 Ir at a mean 2.68 Å"}, "guest_off_that_site_A": 2.36, "guest_to_neighbours_A": {"Ir": [2.0, 2.08, 2.13]}, "largest_move_of_the_host_A": 0.1, "guest_Bader_charge_e": -0.84, "change_in_work_function_eV": -0.06, "segregation_energy_eV": -3.39}, "change_in_work_of_separation_eV_per_guest": {"r²SCAN": -2.0, "PBEsol": -2.05, "RPBE": -2.03}, "at_this_coverage": {"r²SCAN": {"J_m2": -0.43, "percent_of_the_clean_work": -8.7}}, "agreement": "The methods agree on the sign. In r²SCAN, PBEsol and RPBE it lowers the work of this parting, which isn't the easiest. They span 0.05 eV, or 2% of the largest."}}, "structure": {"about": "The lowest form at the boundary, relaxed in r²SCAN, in Å, from the guest outwards. The boundary is normal to z.", "cell": [[6.079, 6.079, 0.0], [-6.079, 6.079, 0.0], [-1.223, -2.433, 27.438]], "atoms": "O 0.00 0.00 0.00; Ir -1.24 -0.83 -1.31; Ir 1.40 0.53 -1.31; Ir -1.65 1.06 0.86; Ir -0.52 -2.59 0.86; Ir -1.07 -0.74 2.71; Ir 1.95 2.35 0.62; Ir 0.15 1.68 2.67; Ir 0.10 2.90 -1.48; Ir -2.36 1.71 -1.48; Ir -2.90 -1.34 0.86; Ir -0.51 1.06 -3.30; Ir 0.13 -3.19 -1.47; Ir 2.51 -1.98 -1.47; Ir 3.17 -1.31 0.83; Ir 1.32 -1.95 2.65; Ir 0.70 -1.35 -3.30; Ir -0.50 3.53 0.86; Ir 2.51 0.47 2.65; Ir 1.96 -3.78 0.57; Ir 3.73 1.70 -1.47; Ir -3.59 -1.98 -1.49; Ir -2.94 -0.14 -3.32; Ir 1.90 2.26 -3.33; Ir -3.53 0.49 2.67; Ir -1.73 -2.56 -3.31; Ir 3.12 -0.14 -3.28; Ir -2.33 2.90 2.66; Ir 4.37 1.05 0.87; Ir 0.73 -0.14 4.59; Ir -2.34 -3.18 2.68; Ir -4.76 0.49 -1.49; Ir -1.70 1.09 4.60; Ir 1.33 4.11 2.69; Ir -1.72 3.53 -3.31; Ir 0.13 -4.39 2.68; Ir 4.98 -0.74 -1.19; Ir -0.49 -2.58 4.61; Ir 1.92 -3.79 -3.36; Ir -1.12 -0.75 -5.25; Ir 1.31 0.45 -5.24; Ir -5.37 -0.15 0.85; Ir 1.93 2.29 4.61; Ir -2.93 -1.35 4.61; Ir 4.98 -0.75 2.73; Ir 3.13 -1.36 4.60; Ir 0.68 4.73 -3.32; Ir -0.50 3.51 4.62; Ir -2.32 1.68 -5.24; Ir 0.09 2.89 -5.25; Ir -0.52 -5.01 -3.31; Ir 0.08 -3.18 -5.24; Ir 2.53 -1.95 -5.24; Ir 1.94 -3.79 4.60; Ir 4.36 1.09 4.61; Ir 3.75 1.67 -5.25; Ir -1.10 -0.75 6.54; Ir 0.11 1.68 6.53; Ir 1.33 -1.96 6.53; Ir 2.55 0.48 6.53; Ir -5.35 -0.13 4.62; Ir -4.77 0.45 -5.25; Ir 2.52 4.11 -5.24; Ir 4.96 -0.75 -5.25; Ir -0.49 1.07 -7.17; Ir 0.70 -1.37 -7.17; Ir -3.54 0.49 6.53; Ir -2.32 2.91 6.53; Ir -2.32 -3.17 6.53; Ir -2.94 -0.13 -7.17; Ir 1.92 2.29 -7.17; Ir -1.74 -2.57 -7.17; Ir 3.14 -0.13 -7.18; Ir 0.09 -4.40 6.53; Ir -1.74 3.51 -7.17; Ir 4.98 -0.77 6.53; Ir -4.74 -1.96 6.53; Ir 1.93 -3.79 -7.16; Ir 0.72 -0.14 8.46; Ir 0.70 4.71 -7.17; Ir -1.72 1.07 8.46; Ir -0.49 -2.57 8.46; Ir 1.92 2.30 8.45; Ir -2.93 -1.34 8.46; Ir 3.15 -1.35 8.46; Ir 5.58 1.08 -7.17; Ir -0.49 3.50 8.46; Ir -1.12 -0.75 -9.09; Ir 1.32 0.46 -9.10; Ir 1.92 -3.78 8.45; Ir -2.32 1.68 -9.10; Ir 0.09 2.90 -9.10; Ir 0.09 -3.18 -9.10; Ir 2.53 -1.95 -9.10; Ir -1.72 -5.01 8.46; Ir 3.76 1.69 -9.09; Ir -5.36 -0.14 8.46; Ir -4.76 0.46 -9.09; Ir 2.53 4.13 -9.09; Ir -1.10 -0.74 10.40; Ir 0.11 1.68 10.40; Ir -1.11 5.33 -9.09; Ir 1.32 -1.95 10.40; Ir 2.52 0.47 10.40; Ir -3.56 0.47 10.40; Ir -2.33 2.90 10.36; Ir -2.33 -3.18 10.36; Ir -0.51 1.06 -11.04; Ir 0.70 -1.35 -11.04; Ir 0.11 -4.41 10.40; Ir 1.93 2.29 -11.00; Ir -2.93 -0.14 -11.03; Ir -1.72 -2.56 -11.04; Ir 3.16 -0.14 -11.04; Ir 4.98 -0.75 10.40; Ir -4.76 -1.95 10.39; Ir -1.72 3.52 -11.04; Ir -4.15 2.29 -11.00; Ir 0.70 4.72 -11.03; Ir -1.73 1.09 12.23; Ir 5.57 1.06 -11.04; Ir -0.52 -2.58 12.23; Ir 0.71 -0.14 12.53; Ir 1.94 2.30 12.23; Ir -2.93 -1.37 12.23; Ir 3.15 -1.37 12.23; Ir -0.52 3.49 12.23; Ir 1.33 0.48 -12.87; Ir 1.94 -3.78 12.23; Ir 0.12 2.89 -12.87; Ir -2.34 1.70 -12.87; Ir -1.11 -0.75 -13.18; Ir 0.12 -3.19 -12.87; Ir 2.52 -1.98 -12.87; Ir -1.73 -4.99 12.23; Ir 3.74 1.70 -12.87; Ir -5.37 -0.14 12.53; Ir -4.75 0.48 -12.87; Ir 2.52 4.10 -12.87; Ir -1.11 5.33 -13.18"}, "run_times": ["relaxations with the learned potential PET-MAD, which propose the guest's sites, 3 runs (108 to 140 atoms): 132 to 490 s each on 16 vCPUs (AMD EPYC, Intel Xeon).", "r²SCAN relaxation in our DFT code, 3 runs (108 to 109 atoms): 135 to 281 s each on 8 vCPUs (AMD EPYC).", "r²SCAN single point, with a search for lower electronic states, in our DFT code (108 atoms): 302 s on 16 vCPUs (AMD EPYC).", "r²SCAN single point, with a search for lower electronic states, in our DFT code, 13 runs (108 to 141 atoms): 45 to 89 s each on one H200.", "r²SCAN single point, with a search for lower electronic states, in our DFT code (109 atoms): 46 s on one H100.", "PBEsol stresses of the perfect crystal, for its lattice, in our DFT code (1 atoms): 5 s on 16 vCPUs (AMD EPYC).", "PBEsol single point, with a search for lower electronic states, in our DFT code, 7 runs (108 to 141 atoms): 22 to 49 s each on one H200.", "RPBE stresses of the perfect crystal, for its lattice, in our DFT code (1 atoms): 5 s on 16 vCPUs (AMD EPYC).", "RPBE single point, with a search for lower electronic states, in our DFT code, 6 runs (108 to 141 atoms): 25 to 51 s each on one H200.", "RPBE single point, with a search for lower electronic states, in our DFT code (108 atoms): 30 s on one H100.", "r²SCAN relaxation in our DFT code, 3 runs (140 atoms): 12 to 15 s each on one H200.", "r²SCAN relaxation in our DFT code, 15 runs (140 to 141 atoms): 286 to 1,381 s each on 16 vCPUs (AMD EPYC, Intel Xeon)."]}